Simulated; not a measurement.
{"material": "amorphous Si₇₃Ta₂₇ oxide", "family": "silicate, aluminate and oxynitride glasses", "design": {"Al": 0, "Mg": 0, "Sr": 0, "La": 0, "Y": 0, "Sc": 0, "Ta": 27, "Ti": 0, "nitrogen": 0}, "nominal_atomic_percent": {"Si": 23.29, "Ta": 8.61, "O": 68.1}, "method": "One small cell of this glass, which a learned potential quenched from the melt. r²SCAN in the DFT code relaxed the atoms without spin, in a cell whose volume the potential had set, and HSE06 was run on the result. A gap lies between a cell's highest filled and lowest empty levels at Γ, so tail and defect states count. The formation energy is from the elements' crystals and O₂ and N₂ molecules, with no correction. The quench is many orders of magnitude faster than any real melt's, and the glass has no hydrogen or pores, so a deposited film may be denser or lighter. This composition may crystallise or unmix when it is really melted.", "check_against_measurements": "None of these values has been checked against measurements.", "atoms_in_the_cell": {"O": 56, "Si": 18, "Ta": 8}, "shows_crystalline_order": false, "formation_energy_ev_per_atom": -2.918, "r2scan_gap_ev": 4.237, "hse06_gap_ev": 5.35, "relaxation": {"converged": true, "steps": 8, "energy_change_ev": -0.264, "largest_force_left_ev_per_angstrom": 0.048}, "structure_from_the_learned_potential": {"cubic_cell_side_angstrom": 10.856, "positions_angstrom": {"O": [[4.495, 5.778, 1.335], [10.738, 7.875, 2.514], [4.642, 2.377, 9.017], [1.477, 2.185, 9.462], [10.852, 6.625, 8.596], [2.409, 9.13, 3.031], [8.331, 0.47, 1.744], [1.107, 8.457, 0.305], [4.698, 7.82, 7.38], [2.851, 3.708, 0.253], [2.326, 8.031, 8.465], [7.811, 1.311, 6.02], [6.016, 2.266, 0.501], [3.377, 0.437, 3.519], [0.419, 8.402, 6.649], [10.123, 2.279, 5.305], [10.166, 6.514, 0.285], [6.315, 6.74, 5.409], [6.844, 4.848, 7.52], [3.057, 4.231, 3.427], [4.584, 8.964, 9.849], [4.065, 6.451, 9.622], [10.442, 4.158, 3.499], [4.206, 8.122, 4.747], [9.069, 4.719, 9.404], [1.617, 6.171, 1.585], [0.627, 0.876, 7.278], [4.229, 5.589, 5.967], [1.728, 6.189, 6.654], [8.794, 6.275, 3.094], [9.437, 10.226, 6.526], [6.18, 7.223, 0.107], [1.322, 3.821, 5.458], [5.715, 3.205, 5.293], [5.76, 4.579, 10.251], [0.835, 10.828, 1.46], [7.163, 2.78, 9.056], [8.086, 3.868, 2.375], [0.633, 4.555, 10.178], [5.683, 10.438, 4.379], [5.18, 0.904, 6.729], [1.076, 1.888, 3.519], [0.405, 10.194, 4.617], [6.985, 9.695, 0.153], [6.666, 1.793, 3.27], [8.237, 4.555, 4.934], [9.648, 9.723, 0.162], [9.485, 2.276, 8.349], [4.976, 9.085, 1.713], [9.414, 8.324, 4.694], [0.9, 10.552, 9.639], [8.28, 8.739, 2.274], [8.819, 2.581, 0.149], [3.028, 0.53, 8.183], [2.513, 4.387, 8.439], [3.423, 2.755, 6.704]], "Si": [[8.676, 3.132, 9.489], [0.408, 9.92, 0.164], [0.375, 3.05, 4.397], [1.496, 0.797, 8.637], [8.318, 9.852, 1.081], [5.654, 8.772, 0.236], [10.369, 9.245, 5.631], [9.262, 7.803, 3.174], [1.907, 3.686, 9.765], [4.819, 7.16, 5.893], [5.172, 5.981, 10.716], [4.102, 1.633, 7.659], [8.916, 4.723, 3.467], [3.904, 7.866, 8.816], [0.48, 7.242, 1.165], [1.113, 7.319, 7.623], [5.825, 3.006, 9.894], [10.353, 5.629, 9.783]], "Ta": [[6.209, 1.327, 5.124], [9.654, 1.254, 6.774], [2.682, 4.514, 6.543], [2.933, 4.858, 1.789], [6.566, 4.84, 5.811], [4.268, 9.546, 3.428], [7.536, 2.2, 1.629], [1.524, 0.014, 3.231]]}}, "structure_relaxed_by_dft": {"cubic_cell_side_angstrom": 10.856, "positions_angstrom": {"O": [[4.521, 5.704, 1.388], [10.693, 7.905, 2.461], [4.634, 2.313, 9.092], [1.439, 2.186, 9.392], [0.049, 6.595, 8.583], [2.412, 9.135, 3.001], [8.391, 0.478, 1.715], [1.125, 8.45, 0.287], [4.655, 7.782, 7.421], [2.826, 3.631, 0.23], [2.312, 8.098, 8.518], [7.805, 1.338, 5.973], [6.064, 2.332, 0.528], [3.361, 0.41, 3.594], [0.422, 8.414, 6.676], [10.153, 2.319, 5.313], [10.152, 6.521, 0.238], [6.324, 6.792, 5.466], [6.762, 4.775, 7.442], [2.941, 4.153, 3.298], [4.616, 8.992, 9.856], [4.006, 6.5, 9.709], [10.488, 4.22, 3.56], [4.166, 8.118, 4.792], [9.076, 4.723, 9.333], [1.564, 6.173, 1.578], [0.59, 0.848, 7.278], [4.296, 5.548, 5.955], [1.855, 6.25, 6.692], [8.775, 6.278, 3.101], [9.42, 10.227, 6.474], [6.162, 7.217, 0.138], [1.356, 3.829, 5.503], [5.661, 3.181, 5.228], [5.701, 4.602, 10.195], [0.867, 10.829, 1.445], [7.149, 2.796, 9.034], [8.185, 3.848, 2.381], [0.609, 4.525, 10.204], [5.639, 10.466, 4.353], [5.216, 0.922, 6.752], [1.075, 1.893, 3.535], [0.432, 10.175, 4.625], [7.005, 9.683, 0.171], [6.705, 1.785, 3.259], [8.216, 4.56, 4.948], [9.672, 9.683, 0.184], [9.451, 2.269, 8.301], [4.972, 9.084, 1.719], [9.449, 8.283, 4.706], [0.905, 10.536, 9.626], [8.264, 8.768, 2.314], [8.816, 2.6, 0.1], [3.024, 0.506, 8.158], [2.491, 4.442, 8.462], [3.467, 2.792, 6.799]], "Si": [[8.669, 3.138, 9.447], [0.429, 9.912, 0.165], [0.426, 3.078, 4.407], [1.493, 0.78, 8.607], [8.341, 9.848, 1.095], [5.667, 8.774, 0.256], [10.379, 9.238, 5.628], [9.251, 7.807, 3.176], [1.886, 3.67, 9.75], [4.826, 7.17, 5.927], [5.141, 5.984, 10.754], [4.13, 1.61, 7.7], [8.934, 4.725, 3.509], [3.886, 7.892, 8.86], [0.451, 7.247, 1.13], [1.148, 7.345, 7.643], [5.831, 3.018, 9.903], [10.36, 5.612, 9.758]], "Ta": [[6.19, 1.352, 5.105], [9.638, 1.256, 6.727], [2.717, 4.524, 6.568], [2.878, 4.85, 1.703], [6.499, 4.848, 5.749], [4.257, 9.503, 3.449], [7.591, 2.202, 1.636], [1.531, 10.854, 3.229]]}}, "run_times": ["a learned potential's quench at 7 K/ps in LAMMPS, 4 melts to a run, 4 runs (398 atoms): 2,898 to 3,028 s each on 4 vCPUs (Intel Xeon).", "a learned potential's quench of 6 small cells in LAMMPS (78 atoms): 227 s on 4 vCPUs (AMD EPYC).", "r²SCAN relaxation, 6 runs (78 to 82 atoms): 28 to 117 s each on 16 vCPUs (AMD EPYC, Intel Xeon).", "r²SCAN single point, 6 runs (78 to 82 atoms): 6 to 15 s each on 16 vCPUs (AMD EPYC, Intel Xeon).", "HSE06 single point, 6 runs (78 to 82 atoms): 13 to 42 s each on 16 vCPUs (AMD EPYC, Intel Xeon)."]}